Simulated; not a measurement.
{"material": "amorphous Ge₂₉Si₁₆Sb₈S₂₈.₇Te₁₈.₃", "family": "chalcogenide glasses", "design": {"Ge": 29, "As": 0, "Sb": 8, "Si": 16, "Ga": 0, "chalcogens": {"S": 61, "Te": 39}}, "nominal_atomic_percent": {"Ge": 29, "Si": 16, "Sb": 8, "S": 28.67, "Te": 18.33}, "method": "One small cell of this glass, which a learned potential quenched from the melt. r²SCAN-D3 in the DFT code relaxed the atoms without spin, in a cell whose volume the potential had set, and HSE06 was run on the result. A gap lies between a cell's highest filled and lowest empty levels at Γ. The gap without tail states leaves about four orbitals per hundred atoms out of each band. The formation energy is from the elements' crystals, with no correction. The quench is many orders of magnitude faster than any real melt's, and the glass has no hydrogen or pores, so a deposited film may be denser or lighter. This composition may crystallise or unmix when it is really melted. In tests r²SCAN-D3 lowered the potential's resting cells by 20 to 75 meV/atom, so the potential's structures are approximate.", "check_against_measurements": "None of these values has been checked against measurements.", "atoms_in_the_cell": {"Ge": 23, "S": 23, "Sb": 8, "Si": 13, "Te": 15}, "shows_crystalline_order": false, "formation_energy_ev_per_atom": -0.138, "r2scan_gap_ev": 0.557, "r2scan_gap_without_tail_states_ev": 1.373, "hse06_gap_ev": 0.866, "hse06_gap_without_tail_states_ev": 1.724, "relaxation": {"converged": true, "steps": 11, "energy_change_ev": -2.207, "largest_force_left_ev_per_angstrom": 0.044}, "structure_from_the_learned_potential": {"cubic_cell_side_angstrom": 13.511, "positions_angstrom": {"Ge": [[10.351, 10.161, 2.288], [4.188, 0.27, 13.509], [4.454, 9.378, 1.54], [3.576, 3.249, 2.196], [12.66, 0.971, 6.536], [1.259, 2.529, 1.518], [2.467, 6.022, 8.978], [10.067, 6.704, 6.452], [8.904, 11.806, 10.419], [0.061, 2.538, 3.718], [11.123, 1.438, 8.384], [3.652, 6.239, 3.657], [12.176, 7.441, 0.078], [1.134, 2.508, 6.037], [5.448, 1.81, 1.425], [10.766, 0.871, 1.824], [12.71, 10.309, 2.937], [6.381, 5.589, 0.457], [12.072, 0.574, 4.039], [0.309, 12.384, 3.63], [2.908, 9.249, 4.707], [9.375, 13.196, 8.357], [13.071, 7.323, 11.205]], "S": [[13.482, 12.519, 7.329], [9.28, 7.734, 8.36], [3.497, 4.085, 8.127], [3.652, 9.492, 10.072], [6.237, 11.187, 5.502], [1.727, 7.506, 12.106], [7.504, 4.981, 9.883], [5.497, 2.225, 10.526], [1.658, 11.051, 12.146], [3.788, 12.844, 9.907], [4.063, 5.422, 11.13], [12.049, 0.728, 13.462], [5.667, 0.375, 3.176], [3.123, 10.66, 2.963], [7.175, 6.087, 2.519], [5.781, 7.457, 8.713], [2.436, 10.468, 6.528], [8.471, 2.318, 3.885], [11.134, 11.748, 11.114], [12.255, 1.485, 10.35], [0.05, 9.038, 9.729], [2.289, 2.366, 11.022], [10.221, 3.477, 8.111]], "Sb": [[7.477, 3.025, 0.129], [5.197, 7.89, 5.114], [0.643, 8.571, 1.545], [1.064, 7.323, 4.131], [12.062, 4.905, 7.437], [9.695, 8.421, 0.321], [9.346, 8.578, 4.286], [6.673, 9.757, 3.494]], "Si": [[10.524, 4.814, 2.098], [3.847, 3.506, 10.104], [1.399, 12.171, 5.804], [9.185, 6.792, 2.311], [5.948, 6.286, 10.48], [3.887, 0.978, 11.256], [7.76, 12.628, 5.561], [7.618, 6.434, 8.278], [9.302, 2.811, 1.955], [1.729, 9.257, 10.965], [3.6, 11.23, 11.288], [7.734, 0.323, 3.558], [11.051, 0.273, 11.634]], "Te": [[5.359, 11.431, 13.143], [2.975, 0.608, 5.81], [3.844, 3.868, 4.712], [7.249, 0.794, 7.346], [6.512, 7.746, 12.446], [9.94, 11.61, 6.281], [3.743, 5.657, 1.063], [12.534, 9.09, 5.29], [12.105, 4.817, 0.147], [8.608, 0.783, 11.445], [11.972, 4.626, 4.157], [7.775, 5.382, 6.023], [8.918, 12.437, 1.715], [0.091, 4.953, 10.035], [1.968, 0.001, 1.617]]}}, "structure_relaxed_by_dft": {"cubic_cell_side_angstrom": 13.511, "positions_angstrom": {"Ge": [[10.19, 10.359, 2.695], [4.05, 0.332, 0.074], [4.398, 9.524, 1.551], [3.631, 3.348, 2.178], [12.764, 0.934, 6.457], [1.298, 2.843, 1.323], [2.324, 6.074, 9.265], [9.929, 6.341, 6.505], [8.976, 11.577, 10.645], [0.391, 2.632, 3.654], [11.021, 1.127, 8.212], [3.926, 6.322, 3.746], [12.247, 7.539, 0.255], [1.236, 2.509, 6.056], [5.482, 1.938, 1.303], [10.817, 0.976, 1.769], [12.709, 10.329, 2.907], [6.666, 5.595, 0.662], [12.321, 0.792, 3.86], [0.399, 12.426, 3.566], [3.022, 9.323, 4.555], [9.359, 12.792, 8.367], [13.111, 7.326, 11.379]], "S": [[13.408, 12.393, 7.147], [9.353, 7.246, 8.556], [3.219, 4.093, 8.215], [3.521, 9.584, 10.036], [6.014, 11.288, 5.085], [1.774, 7.533, 12.07], [7.291, 4.688, 9.981], [5.334, 2.185, 10.518], [1.474, 11.101, 12.113], [3.643, 12.875, 9.911], [3.94, 5.351, 11.182], [11.982, 1.207, 13.333], [5.704, 0.459, 2.99], [3.138, 10.885, 2.935], [7.339, 6.45, 2.633], [5.812, 7.35, 8.806], [2.272, 10.353, 6.396], [8.57, 2.28, 3.976], [11.148, 11.707, 11.592], [12.256, 1.282, 10.127], [13.353, 9.007, 9.834], [2.139, 2.399, 11.145], [10.037, 3.127, 7.849]], "Sb": [[7.593, 3.087, 0.037], [5.383, 8.132, 5.084], [0.886, 8.787, 1.481], [1.36, 7.283, 3.913], [11.864, 4.52, 7.143], [9.859, 8.652, 0.609], [9.539, 8.408, 4.803], [6.662, 9.776, 3.179]], "Si": [[10.552, 4.861, 2.269], [3.692, 3.463, 10.127], [1.494, 12.233, 5.75], [9.445, 6.947, 2.546], [5.887, 6.167, 10.561], [3.725, 0.983, 11.283], [7.662, 12.577, 5.482], [7.566, 6.142, 8.393], [9.307, 2.862, 2.036], [1.608, 9.303, 10.945], [3.416, 11.294, 11.283], [7.742, 0.35, 3.546], [11.053, 0.304, 11.603]], "Te": [[5.179, 11.485, 13.176], [3.108, 0.611, 5.91], [4.323, 3.901, 4.631], [7.12, 0.405, 7.529], [6.807, 7.563, 12.411], [9.949, 11.736, 5.933], [4.052, 5.79, 1.15], [12.352, 8.933, 5.136], [11.925, 4.917, 0.165], [8.589, 0.71, 11.254], [12.267, 4.723, 4.135], [7.605, 5.093, 6.164], [8.939, 12.624, 1.542], [13.387, 5.034, 10.149], [1.62, 0.135, 1.241]]}}, "run_times": ["a learned potential's quench at 0.5 K/ps in LAMMPS, 4 melts to a run, 4 runs (399 to 401 atoms): 6,040 to 7,192 s each on 4 vCPUs (AMD EPYC, Intel Xeon).", "a learned potential's quench of 6 small cells in LAMMPS (80 atoms): 229 s on 4 vCPUs (AMD EPYC).", "r²SCAN-D3 relaxation, 6 runs (77 to 82 atoms): 119 to 263 s each on 16 vCPUs (AMD EPYC, Intel Xeon).", "r²SCAN-D3 single point, 6 runs (77 to 82 atoms): 8 to 16 s each on 16 vCPUs (AMD EPYC).", "HSE06 single point, 6 runs (77 to 82 atoms): 24 to 45 s each on 16 vCPUs (AMD EPYC, Intel Xeon)."]}